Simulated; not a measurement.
{"formula": "TaPd6Cu", "space_group": "P4/mmm", "property": "Bader charges", "method": {"name": "r²SCAN, with Bader's analysis of the density", "program": "our DFT code", "known_error": "In our tests on over 100 crystals, our DFT code's and VASP's mean charges of an element differed by 0.01 e in the median, and by about 0.3 e at most, in perchlorates, where our DFT code's match a calculation with all the electrons."}, "notes": ["A Bader charge is not an oxidation state: in a salt it's usually smaller, and in an alloy it also counts how the atoms share the space.", "Our own script averages the atoms' charges, and gives any maximum of the density on a bond between two like atoms of a non-metal or metalloid to those atoms.", "Electrons between the atoms, as in an electride, count as an atom's unless the density has a maximum there.", "The values leave out spin–orbit coupling."], "structure": {"cell": {"a": 5.54, "c": 3.837}, "sites": [["Ta", "1a", 0, 0, 0], ["Pd", "2f", 0, 0.5, 0], ["Pd", "4k", 0.2483, 0.2483, 0.5], ["Cu", "1c", 0.5, 0.5, 0]], "relaxed_in": "r²SCAN", "starting_structure": "a guess, made by putting other elements into another crystal's structure, and relaxing or resizing it with learned potentials"}, "values": {"mean_charges_e": {"Ta": 1.66, "Pd": -0.32, "Cu": 0.26}, "mean_basin_volumes_Å3": {"Ta": 12.6, "Pd": 15.6, "Cu": 11.8}}, "ground_state": {"method": "r²SCAN", "program": "our DFT code", "energy_above_hull_meV_per_atom": 0, "magnetic_order": "none"}, "run_times": {"this_property": ["Our DFT code, r²SCAN single point with Bader charges (8 atoms, 784 k-points): 30 s on 4 vCPUs (AMD EPYC)."]}}